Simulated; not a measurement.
{"formula": "YAsOSe2", "space_group": "P4/nmm", "property": "effective masses", "method": {"name": "r²SCAN+rVV10 without spin–orbit coupling or phonons, as the bare bands' conductivity masses, averaged over each edge's carriers at 300 K", "program": "The DFT code and BoltzTraP2 26.3.1", "known_error": "In our tests against HSE06 with spin–orbit coupling, r²SCAN's mean masses were 8% off for the electrons of 12 semiconductors and 13% off for the holes of nine, which were mostly too light."}, "notes": ["A carrier's mass is the harmonic mean over directions.", "The distance to the next band is the least at one k-point, among the states within 0.1 eV of the edge.", "Coordinates of k are in the reciprocal axes of the conventional cell."], "caution": "The crystal's structure or ground state is in some doubt; see the notes after the results.", "values": {"electron_mass_mₑ": 0.12, "electron_masses_by_direction_mₑ": {"in the ab plane": 0.077, "along c": 14}, "electron_density_of_states_mass_mₑ": 1.3, "effective_density_of_conduction_states_at_300_K_per_cm3": 3.6e+19, "conduction_bottom_at": "near k = (0.48, 0, 0.5)", "distance_to_the_next_conduction_band_eV": 0.0, "hole_mass_mₑ": 0.047, "hole_masses_by_direction_mₑ": {"in the ab plane": 0.032, "along c": 30}, "hole_density_of_states_mass_mₑ": 0.49, "effective_density_of_valence_states_at_300_K_per_cm3": 8.6e+18, "valence_top_at": "near k = (0.48, 0, 0)", "distance_to_the_next_valence_band_eV": 0.0}, "structure": {"origin_choice": 2, "cell": {"a": 3.821, "c": 13.956}, "sites": [["Y", "2c", 0.25, 0.25, 0.0819], ["As", "2c", 0.25, 0.25, 0.6376], ["O", "2a", 0.75, 0.25, 0], ["Se", "2c", 0.25, 0.25, 0.3936], ["Se", "2c", 0.25, 0.25, 0.8069]], "relaxed_in": "r²SCAN+rVV10", "starting_structure": "a guess, made by putting other elements into a structure that a learned potential had relaxed, and scaling its cell"}, "ground_state": {"method": "r²SCAN+rVV10", "program": "dft", "energy_above_hull_meV_per_atom": 40, "magnetic_order": "none"}, "notes_on_the_results": {"notes": ["The valence band comes within 0.02 eV of its top at a point near k = (0.48, 0, 0.5) too.", "The interpolation failed our checks on a uniform k-mesh of 256 points, so these masses are from one of 726, with any finer points near the band edges.", "The remaining notes are on the crystal's structure and ground state.", "In r²SCAN+rVV10, a gap as narrow as this crystal's is often half the real one, or less."]}, "run_times": {"this_property": ["r²SCAN+rVV10 single point with band energies, 3 runs (10 atoms, 128 k-points): from 10 s (bands at 2 k-points) to 19 s (bands at 40 k-points) on 4 vCPUs (AMD EPYC), summing to 40 s.", "r²SCAN+rVV10 single point with band energies, 11 runs (10 atoms, 128 k-points): from 8 s (bands at 201 k-points) to 21 s (bands at 720 k-points) on 16 vCPUs (AMD EPYC), summing to 2.6 min.", "BoltzTraP2, band interpolation and Boltzmann transport (10 atoms, 6 bands, 613 irreducible k-points): 14 s on 4 vCPUs (Intel Xeon).", "BoltzTraP2, band interpolation and Boltzmann transport (10 atoms, 6 bands, 1,738 irreducible k-points): 99 s on 32 vCPUs (AMD EPYC).", "Together these used 97 vCPU-minutes."]}}